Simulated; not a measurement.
{"series": "Paramagnetic pairs with Cl on a site of O in α-Al₂O₃, at the charge 0", "what_changes": "its partner (a small v is a vacancy)", "about": "These values are gathered from the members' own records, and the series may have further members that aren't given here. A pair of members is compared in the methods that have both. The methods disagree on it if two put it in opposite orders, each by more than any stated margin, and it's otherwise too close to tell if one is within that margin. Signs are counted likewise. A percentage is null where the mean size is within the margin. Agreement between methods doesn't show that they're right.", "quantities": [{"quantity": "the principal hyperfine coupling of ²⁷Al, for the shell and along the axis where it's largest in HSE06, in MHz", "methods_and_checks": ["These are calculated by DFT in VASP, in HSE06, a dielectric-dependent PBE0, r²SCAN and PBEsol, all at HSE06's static structure, with no spin–orbit coupling. Even in the hybrids, a small isotropic part can be off by tens of per cent or more for that reason, as each record's tests on radicals show. Each cell has one k-point. For the same spin density a coupling goes as 1/S. Against measured couplings, HSE06's median error in size was 7% for nuclei other than transition-metal guests' own, which passed our check, and 39% for those, which missed it: d³ and d⁵ ions were too small, and the d⁷ and d⁸ ions of Co, Ni and Cu too large."], "members": [{"member": "C_O, S = 1/2", "HSE06": 47.7, "DD-PBE0": 47.9, "r²SCAN": 43.3, "PBEsol": 47.0}, {"member": "Ga_Al, S = 1/2", "note": "never the lowest charge", "HSE06": 13.1, "DD-PBE0": 12.2, "r²SCAN": 13.3, "PBEsol": 16.7}, {"member": "La_Al, S = 1/2", "note": "never the lowest charge", "HSE06": 574.0, "DD-PBE0": 578.0, "r²SCAN": 529.0, "PBEsol": 464.0}, {"member": "O_i, S = 1/2", "note": "never the lowest charge", "HSE06": -34.4, "DD-PBE0": -37.3, "r²SCAN": -29.4, "PBEsol": -25.2}, {"member": "Y_Al, S = 1/2", "note": "never the lowest charge", "HSE06": 177.0, "DD-PBE0": 153.0, "r²SCAN": 204.0, "PBEsol": 168.0}, {"member": "Zr_Al, S = 1", "note": "another state is close; a small coupling of Zr is rough; the PAW file's error in its metal's a is large", "HSE06": 37.9, "DD-PBE0": 34.4, "r²SCAN": 43.8, "PBEsol": 53.8}, {"member": "v_O, S = 1/2", "HSE06": 584.0, "DD-PBE0": 588.0, "r²SCAN": 578.0, "PBEsol": 563.0}], "agreement": {"margin": 1.0, "all methods": {"on_each_member's_sign": {"agree": 7, "disagree": 0}, "on_each_pair's_order": {"agree": 20, "disagree": 1}}, "DD-PBE0 against HSE06": {"on_each_member's_sign": {"agree": 7, "disagree": 0}, "on_each_pair's_order": {"agree": 21, "disagree": 0}, "mean_difference": -3.3, "mean_absolute_difference_as_percent_of_the_mean_size": 2.7, "mean_absolute_difference_in_changes_between_members_as_percent_of_their_mean_size": 3.3}, "r²SCAN against HSE06": {"on_each_member's_sign": {"agree": 7, "disagree": 0}, "on_each_pair's_order": {"agree": 20, "disagree": 0, "too_close_to_tell": 1}, "mean_difference": -2.47, "mean_absolute_difference_as_percent_of_the_mean_size": 6.4, "mean_absolute_difference_in_changes_between_members_as_percent_of_their_mean_size": 8.0}, "PBEsol against HSE06": {"on_each_member's_sign": {"agree": 7, "disagree": 0}, "on_each_pair's_order": {"agree": 20, "disagree": 1}, "mean_difference": -16.0, "mean_absolute_difference_as_percent_of_the_mean_size": 11.5, "mean_absolute_difference_in_changes_between_members_as_percent_of_their_mean_size": 14.5}}}, {"quantity": "the principal hyperfine coupling of ¹⁷O, for the shell and along the axis where it's largest in HSE06, in MHz", "methods_and_checks": ["These are calculated by DFT in VASP, in HSE06, a dielectric-dependent PBE0, r²SCAN and PBEsol, all at HSE06's static structure, with no spin–orbit coupling. Even in the hybrids, a small isotropic part can be off by tens of per cent or more for that reason, as each record's tests on radicals show. Each cell has one k-point. For the same spin density a coupling goes as 1/S. Against measured couplings, HSE06's median error in size was 7% for nuclei other than transition-metal guests' own, which passed our check, and 39% for those, which missed it: d³ and d⁵ ions were too small, and the d⁷ and d⁸ ions of Co, Ni and Cu too large."], "members": [{"member": "C_O, S = 1/2", "HSE06": -43.5, "DD-PBE0": -43.9, "r²SCAN": -46.2, "PBEsol": -42.5}, {"member": "Ga_Al, S = 1/2", "note": "never the lowest charge", "HSE06": -194.0, "DD-PBE0": -198.0, "r²SCAN": -194.0, "PBEsol": -179.0}, {"member": "La_Al, S = 1/2", "note": "never the lowest charge", "HSE06": -195.0, "DD-PBE0": -196.0, "r²SCAN": -183.0, "PBEsol": -161.0}, {"member": "O_i, S = 1/2", "note": "never the lowest charge", "HSE06": -236.0, "DD-PBE0": -243.0, "r²SCAN": -258.0, "PBEsol": -205.0}, {"member": "Y_Al, S = 1/2", "note": "never the lowest charge", "HSE06": -53.5, "DD-PBE0": -47.5, "r²SCAN": -66.6, "PBEsol": -76.4}, {"member": "Zr_Al, S = 1", "note": "another state is close; a small coupling of Zr is rough; the PAW file's error in its metal's a is large", "HSE06": -11.5, "DD-PBE0": -11.3, "r²SCAN": -13.9, "PBEsol": -13.3}, {"member": "v_O, S = 1/2", "HSE06": -88.1, "DD-PBE0": -89.0, "r²SCAN": -92.6, "PBEsol": -84.5}], "agreement": {"margin": 1.0, "all methods": {"on_each_member's_sign": {"agree": 7, "disagree": 0}, "on_each_pair's_order": {"agree": 20, "disagree": 0, "too_close_to_tell": 1}}, "DD-PBE0 against HSE06": {"on_each_member's_sign": {"agree": 7, "disagree": 0}, "on_each_pair's_order": {"agree": 20, "disagree": 0, "too_close_to_tell": 1}, "mean_difference": -1.01, "mean_absolute_difference_as_percent_of_the_mean_size": 2.4, "mean_absolute_difference_in_changes_between_members_as_percent_of_their_mean_size": 4.3}, "r²SCAN against HSE06": {"on_each_member's_sign": {"agree": 7, "disagree": 0}, "on_each_pair's_order": {"agree": 20, "disagree": 0, "too_close_to_tell": 1}, "mean_difference": -4.67, "mean_absolute_difference_as_percent_of_the_mean_size": 6.9, "mean_absolute_difference_in_changes_between_members_as_percent_of_their_mean_size": 11.7}, "PBEsol against HSE06": {"on_each_member's_sign": {"agree": 7, "disagree": 0}, "on_each_pair's_order": {"agree": 20, "disagree": 0, "too_close_to_tell": 1}, "mean_difference": 8.56, "mean_absolute_difference_as_percent_of_the_mean_size": 13.3, "mean_absolute_difference_in_changes_between_members_as_percent_of_their_mean_size": 22.4}}}]}